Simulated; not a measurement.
{"material": "Fm-3m Pd(100) on F-43m AlSb(100)", "family": "metals on semiconductors and insulators", "design": {"substrate": "AlSb", "film": "Pd", "fit": 1}, "method": "One abrupt interface between two stoichiometric slabs in vacuum, at 0 K, with the film strained to the substrate. Indices are on the axes of each space group's standard setting. Each crystal was relaxed beforehand in r²SCAN+rVV10 in VASP. The learned potential PET-MAD ranked its faces and endings, and with D3 chose the arrangement, and but for magnetic metals and some other magnets set the film's thinning and inner displacements and each slab's far face, which DFT holds as they are. r²SCAN+rVV10 in our DFT code (PAW, 480 eV, dipole correction) relaxed up to 6 Å on each side of the interface, and the same atoms of each slab alone, for up to three pairs of endings. The values are those of the pair with the highest work of separation less the cost of its two cuts, which is the potential's less what the bare slabs gain in DFT. Band edges are those of the unstrained bulk crystals in HSE06, plus any spin–orbit shift from r²SCAN in VASP, lined up by the atoms' potentials in each slab's middle, and followed to the interface along any field there.", "check_against_measurements": {"summary": "The barriers were compared with published measurements on 249 pairs, whatever face was measured and with a pair's two barriers related by its measured gap, and were 0.45 eV off for electrons and 0.53 for holes (root mean square), with the largest misses on wide gaps. Their differences between two substrates under one metal beat predicting none, though for electrons only narrowly without the gaps of over 5 eV, but those between two metals on one substrate didn't: they were 0.44 eV off against 0.38, though 70% of those measured at 0.2 eV or more had the right sign. The works were compared with those of 62 pairs, mostly from liquid drops on ceramics or glass and then raised by 28% (the median by which the solid metals' calculated surface energies exceed their liquids' measured surface tensions), and were 0.76 J/m² too high on average, most of all on nitrides, SiC and diamond, and their differences were worse than predicting none (1.04 against 0.54 J/m²). The dipole is unchecked. Where two metals' barriers were calculated to differ by 0.65 eV or more, the measured difference was typically a third of that, so a ranking of metals is the calculation's, and may not hold in real contacts. The 25 electron barriers that were calculated at 0.6 eV or less, with 1.5 eV or more for holes, were 0.5 eV too low on average. About a fifth of the library was added after this comparison: most of its magnets, ordered alloys and semimetals, every crystal of over 24 atoms, and those with Pr, Nd or a noble gas. Eleven electron barriers with those metals, seven of them Cr's, were then 0.77 eV off, or 0.43 without Cr on BN, which was 2.2 eV too low. Three more were stopped unfinished.", "properties": {"electron barrier": {"bar": "missed, with an error in a change of substrate of 0.63 eV, against a bar of 0.40 and 1.31 for predicting no change", "least_change_taken_as_resolved": "0.65 eV"}, "hole barrier": {"bar": "missed, with an error in a change of substrate of 0.80 eV, against a bar of 0.40 and 1.71 for predicting no change", "least_change_taken_as_resolved": "0.8 eV"}}, "failed": {"a barrier's change between two metals on one substrate": "an error of 0.44 eV, against a bar of 0.40 and 0.38 for predicting no change", "work of separation": "an error in a change of 1.04 J/m², against a bar of 0.45 and 0.54 for predicting no change"}}, "known_limit": "Against measurements of liquid metals on crystals with a gap, this method's works of separation did worse than predicting no change. They are those of ideal, clean faces, and can be many times the measured ones, above all on diamond, SiC and nitrides. Our DFT code often warns that a k-mesh, which is shifted off Γ, lacks the crystal's symmetry. For 107 bulk crystals with that warning, the HSE06 gaps were within 0.1 eV of VASP's. Its effect on the slabs is untested.", "warnings": ["Nothing tests how far the two crystals would react in time, or whether this interface could be grown. Other faces, endings or oxygen contents can give very different values."], "caution": "Some of these results are doubtful; see the notes after them.", "substrate": {"formula": "AlSb", "space_group": "F-43m", "lattice_lengths_A": [6.165, 6.165, 6.165], "face": "(100)", "cells_in_the_ending": 2, "outer_planes_before_relaxing": "Sb, Al₂ at 1.5 Å", "on_the_relaxed_bare_face": "each element's outermost atom lies at a depth of 0.0 Å for Sb and 2.0 Å for Al", "hse06_gap_eV": 1.55, "r2scan_rvv10_gap_without_spin_orbit_coupling_eV": 1.45, "spin_orbit_coupling_included": true, "bare_ionisation_energy_eV": 5.66, "bare_electron_affinity_eV": 4.11}, "film": {"formula": "Pd", "space_group": "Fm-3m", "lattice_lengths_A": [3.897, 3.897, 3.897], "face": "(100)", "cells_in_the_ending": 1, "outer_planes_before_relaxing": "Pd, Pd at 1.9 Å", "note": "The lattice lengths are the unstrained crystal's, and the bare levels the strained film's.", "bare_work_function_eV": 5.18}, "fit": "5 cells of Pd(100) on 2 of AlSb(100), with [031] along [001], in 38.0 Å² and 62 atoms; the film is strained by +0.1% and +0.1% in the plane and +0.0% along its normal", "values": {"electron_barrier_eV": 1.1, "hole_barrier_eV": 0.46, "work_of_separation_J_per_m2": 3.64, "shortest_distance_across_A": 2.36, "interface_dipole_eV": -0.03}, "standard_errors": {}, "definitions": {"electron_barrier_eV": "The substrate's conduction edge less the Fermi level.", "hole_barrier_eV": "The Fermi level less the substrate's valence edge.", "work_of_separation_J_per_m2": "The energy to part the interface into two relaxed slabs, with the film still strained.", "shortest_distance_across_A": "The shortest distance between an atom of the substrate and one of the film.", "interface_dipole_eV": "How far joining raises the film's levels against the substrate's, from where a common vacuum level puts them."}, "search": ["the learned potential PET-MAD, with D3's dispersion, relaxed 32 placings of 2 pairs of endings, and has a work of separation of 3.58 J/m² for this one", "AlSb(100) is made neutral by a partly filled outer plane, and ends, before relaxing and in 2 cells of its face, in Sb, Al₂ at 1.5 Å"], "other_endings": ["in the same DFT with AlSb ending in Al, Sb₂ at 1.5 Å, which ranks 0.30 J/m² behind: electron barrier 0.97 eV, hole barrier 0.59 eV, dipole +0.57 eV and work of separation 3.02 J/m², with a bare ionisation energy of 5.20 eV for AlSb and Pd–Al nearest across (its joined cell's furthest atom, of Al, moved 1.25 Å; less sure, for states deep in a bare slab's gap, a rearranged joined cell and a rearranged bare slab)"], "bonding": "shortest distance across 2.36 Å (Pd–Al, the film's atom first); contacts within 1.17 times their covalent radii and 0.7 Å of both atoms' shortest: Pd–Al 21.0 per nm² at 2.36–2.62 Å, Pd–Sb 15.8 per nm² at 2.64–2.96 Å", "structure": {"cell_A": [[4.359, 4.359, 0.0], [-4.359, 4.359, 0.0], [0.0, 0.0, 48.0]], "symbols": "Sb Al Al Sb Sb Al Al Sb Sb Al Al Sb Sb Al Al Sb Sb Al Al Sb Sb Al Al Sb Sb Al Al Sb Sb Al Al Sb Pd Pd Pd Pd Pd Pd Pd Pd Pd Pd Pd Pd Pd Pd Pd Pd Pd Pd Pd Pd Pd Pd Pd Pd Pd Pd Pd Pd Pd Pd", "substrate_atoms": 32, "positions_from_the_learned_potential_A": [[2.08, 4.36, 6.62], [2.19, 2.81, 8.64], [2.2, 5.92, 8.63], [0.01, 2.18, 10.03], [0.02, 6.56, 10.03], [-4.34, 4.37, 11.59], [-0.02, 4.37, 11.58], [2.18, 4.36, 13.12], [-2.18, 4.36, 13.12], [-2.18, 6.54, 14.66], [-2.18, 2.18, 14.66], [0.0, 2.18, 16.2], [0.0, 6.54, 16.2], [0.0, 0.0, 17.74], [-0.0, 4.36, 17.74], [2.18, 4.36, 19.28], [-2.18, 4.36, 19.28], [-2.18, 6.54, 20.83], [-2.18, 2.18, 20.83], [0.0, 2.18, 22.37], [0.0, 6.54, 22.37], [0.0, 0.0, 23.91], [-0.0, 4.36, 23.91], [2.18, 4.36, 25.45], [-2.18, 4.36, 25.45], [-1.95, 6.53, 26.99], [1.95, 6.55, 26.99], [0.0, 2.15, 28.03], [-0.0, 6.53, 28.93], [-0.59, 0.78, 30.2], [0.66, 3.48, 30.21], [-2.14, 4.33, 29.82], [1.34, 6.05, 41.38], [0.47, 7.8, 39.46], [1.34, 6.06, 37.53], [0.47, 7.8, 35.6], [1.32, 6.08, 33.66], [0.44, 7.75, 31.53], [-0.41, 0.82, 41.38], [-1.28, 2.57, 39.46], [-0.41, 0.82, 37.53], [-1.28, 2.56, 35.6], [-0.39, 0.82, 33.66], [-1.29, 2.6, 31.68], [0.47, 3.44, 41.38], [-0.41, 5.18, 39.46], [0.47, 3.44, 37.53], [-0.41, 5.18, 35.6], [0.46, 3.45, 33.66], [-0.37, 5.24, 31.53], [-1.28, 6.93, 41.38], [2.21, 4.31, 39.46], [-1.28, 6.93, 37.53], [2.21, 4.31, 35.59], [-1.25, 6.91, 33.66], [2.21, 4.32, 31.77], [-2.15, 4.31, 41.38], [1.34, 1.7, 39.46], [-2.15, 4.31, 37.53], [1.34, 1.7, 35.6], [-2.15, 4.32, 33.64], [1.35, 1.67, 31.69]], "relaxed_positions_A": [[2.08, 4.36, 6.62], [2.19, 2.81, 8.64], [2.2, 5.92, 8.63], [0.01, 2.18, 10.03], [0.02, 6.56, 10.03], [-4.34, 4.37, 11.59], [-0.02, 4.37, 11.58], [2.18, 4.36, 13.12], [-2.18, 4.36, 13.12], [-2.18, 6.54, 14.66], [-2.18, 2.18, 14.66], [0.0, 2.18, 16.2], [0.0, 6.54, 16.2], [0.0, 0.0, 17.74], [0.0, 4.36, 17.74], [2.18, 4.36, 19.28], [-2.18, 4.36, 19.28], [-2.18, 6.54, 20.83], [-2.18, 2.18, 20.83], [0.0, 2.18, 22.37], [0.0, 6.54, 22.37], [0.0, 0.0, 23.91], [0.0, 4.36, 23.91], [2.18, 4.36, 25.45], [-2.18, 4.36, 25.45], [-1.94, 6.53, 26.99], [1.94, 6.55, 26.99], [0.0, 2.16, 28.02], [-0.0, 6.53, 28.94], [-0.59, 0.77, 30.2], [0.65, 3.49, 30.22], [-2.14, 4.33, 29.84], [1.34, 6.06, 41.42], [0.47, 7.8, 39.5], [1.34, 6.06, 37.57], [0.47, 7.81, 35.64], [1.32, 6.08, 33.68], [0.44, 7.76, 31.57], [-0.4, 0.83, 41.42], [-1.28, 2.57, 39.5], [-0.4, 0.83, 37.57], [-1.28, 2.56, 35.64], [-0.4, 0.83, 33.68], [-1.29, 2.58, 31.69], [0.47, 3.44, 41.42], [-0.4, 5.19, 39.5], [0.47, 3.44, 37.57], [-0.41, 5.18, 35.64], [0.46, 3.45, 33.68], [-0.38, 5.23, 31.57], [-1.28, 6.93, 41.42], [2.21, 4.32, 39.5], [-1.28, 6.93, 37.57], [2.21, 4.32, 35.63], [-1.26, 6.91, 33.68], [2.21, 4.32, 31.78], [-2.15, 4.31, 41.42], [1.34, 1.7, 39.5], [-2.15, 4.32, 37.57], [1.34, 1.71, 35.64], [-2.15, 4.32, 33.67], [1.35, 1.69, 31.69]], "largest_force_eV_per_A": 0.023}, "notes_on_the_results": {"warnings": ["The slab of AlSb carries a field, by which its levels are put 0.18 eV higher at the interface than in its middle. The values are less sure for that.", "Alone, the slab of AlSb has states deep in its gap, as a face that isn't fully reconstructed does. Its bare levels, the dipole and the work may therefore be far from a real surface's, and so may the line-up where the crystals hardly bond.", "The joined cell has rearranged, moving an atom of Sb in AlSb by 1.8 Å, and another search could end elsewhere."]}, "run_times": ["structure search with the learned potential PET-MAD and D3 (62 atoms): 163 s on 16 vCPUs (AMD EPYC).", "r²SCAN+rVV10 potentials and edges of a bulk crystal in our DFT code (2 atoms): 8 s on 16 vCPUs (AMD EPYC).", "HSE06 band edges of a bulk crystal in our DFT code (2 atoms): 15 s on 16 vCPUs (AMD EPYC).", "r²SCAN+rVV10 relaxation of a slab in our DFT code, 5 runs (30 to 62 atoms): 24 to 150 s each on 16 vCPUs (AMD EPYC, Intel Xeon).", "r²SCAN+rVV10 single point of a slab in our DFT code, 5 runs (30 to 62 atoms): 60 to 144 s each on 16 vCPUs (AMD EPYC, Intel Xeon)."]}